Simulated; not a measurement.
{"series": "Wet etching of Si(SiH₃)₃–Br by HF", "what_changes": "the number of explicit waters", "about": "These values are gathered from the members' own records, and the series may have further members that aren't given here. A pair of members is compared in the methods that have both. The methods disagree on it if two put it in opposite orders, each by more than any stated margin, and it's otherwise too close to tell if one is within that margin. Signs are counted likewise. A percentage is null where the mean size is within the margin. Agreement between methods doesn't show that they're right.", "quantities": [{"quantity": "the free-energy barrier at 25 °C, in kJ/mol, as the largest rise from the separate reactants, their complex or an intermediate", "methods_and_checks": ["Each cluster is a free molecule, whose name gives the bond that breaks after a dash, or as atoms 1 and 2 of its SMILES, and one step's rate isn't a film's etch rate. The functionals' values are def2-TZVPD single points by PySCF 2.15.1, in SMD water unless another continuum is named, on B3LYP-D4's structures, which a learned potential proposed, and with B3LYP-D4's vibrations. Any CCSD(T) is Psi4 1.11's DLPNO, with MP2's correction to the basis limit and ωB97M-V's solvation. The separate reactants are the cluster alone, and the etchant with its waters, each at 1 mol/L but for water, which is pure. Every method's barrier is along the path whose top is the lowest found by ωB97M-V, though it may start from a minimum beside that path, and every method's highest free energy is on that same path, which needn't be the lowest by the other methods. These calculations missed their check against measurements. ωB97M-V's barriers are 13 kJ/mol (17%) off on average for molecules in water, and order 49 of 53 clearly different pairs rightly, but its differences are about as far off as the measured ones are large. Against films' etch rates it's 27 kJ/mol (30%) off for Si, Ge and their compounds, and 44 (54%) too low for metals' oxides. It orders only 24 of 35 clear pairs of films rightly, and wrongly makes nitride faster than silica in dilute HF, and Ge slower than Si in H₂O₂."], "members": [{"member": "no further water molecules", "note": "Direct.", "ωB97M-V": 148.7, "PBE0-D3(BJ)": 153.2, "r²SCAN-D4": 144.2, "LC-ωPBE-D3(BJ)": 164.6, "CCSD(T)": 164.4, "ωB97M-V in C-PCM": 147.1}, {"member": "1 further water molecule", "note": "Associative.", "ωB97M-V": 35.0, "PBE0-D3(BJ)": 42.3, "r²SCAN-D4": 36.1, "LC-ωPBE-D3(BJ)": 41.6, "CCSD(T)": 50.3, "ωB97M-V in C-PCM": 45.9}, {"member": "2 further water molecules", "note": "Associative.", "ωB97M-V": 43.7, "PBE0-D3(BJ)": 54.9, "r²SCAN-D4": 45.9, "LC-ωPBE-D3(BJ)": 54.4, "ωB97M-V in C-PCM": 58.8}, {"member": "3 further water molecules", "note": "Associative.", "ωB97M-V": 29.7, "PBE0-D3(BJ)": 34.2, "r²SCAN-D4": 32.0, "LC-ωPBE-D3(BJ)": 32.1, "CCSD(T)": 43.8, "ωB97M-V in C-PCM": 39.0}, {"member": "4 further water molecules", "note": "Associative. Its record lists a doubt.", "ωB97M-V": 29.7, "PBE0-D3(BJ)": 35.5, "r²SCAN-D4": 33.2, "LC-ωPBE-D3(BJ)": 32.6, "ωB97M-V in C-PCM": 36.8}, {"member": "6 further water molecules", "note": "Associative. Its record lists a doubt.", "ωB97M-V": 33.8, "PBE0-D3(BJ)": 37.0, "r²SCAN-D4": 32.0, "LC-ωPBE-D3(BJ)": 34.8, "ωB97M-V in C-PCM": 46.6}], "agreement": {"margin": 4.0, "all methods": {"on_each_member's_sign": {"agree": 6, "disagree": 0}, "on_each_pair's_order": {"agree": 10, "disagree": 0, "too_close_to_tell": 5}}, "PBE0-D3(BJ) against ωB97M-V": {"on_each_member's_sign": {"agree": 6, "disagree": 0}, "on_each_pair's_order": {"agree": 11, "disagree": 0, "too_close_to_tell": 4}, "mean_difference": 6.08, "mean_absolute_difference_as_percent_of_the_mean_size": 11.4, "mean_absolute_difference_in_changes_between_members_as_percent_of_their_mean_size": 7.8}, "r²SCAN-D4 against ωB97M-V": {"on_each_member's_sign": {"agree": 6, "disagree": 0}, "on_each_pair's_order": {"agree": 10, "disagree": 0, "too_close_to_tell": 5}, "mean_difference": 0.467, "mean_absolute_difference_as_percent_of_the_mean_size": 4.8, "mean_absolute_difference_in_changes_between_members_as_percent_of_their_mean_size": 8.4}, "LC-ωPBE-D3(BJ) against ωB97M-V": {"on_each_member's_sign": {"agree": 6, "disagree": 0}, "on_each_pair's_order": {"agree": 11, "disagree": 0, "too_close_to_tell": 4}, "mean_difference": 6.58, "mean_absolute_difference_as_percent_of_the_mean_size": 12.3, "mean_absolute_difference_in_changes_between_members_as_percent_of_their_mean_size": 16.2}, "ωB97M-V in C-PCM against ωB97M-V": {"on_each_member's_sign": {"agree": 6, "disagree": 0}, "on_each_pair's_order": {"agree": 13, "disagree": 0, "too_close_to_tell": 2}, "mean_difference": 8.93, "mean_absolute_difference_as_percent_of_the_mean_size": 17.7, "mean_absolute_difference_in_changes_between_members_as_percent_of_their_mean_size": 16.0}, "CCSD(T) against ωB97M-V": {"on_each_member's_sign": {"agree": 3, "disagree": 0}, "on_each_pair's_order": {"agree": 3, "disagree": 0}, "mean_difference": 15.0, "mean_absolute_difference_as_percent_of_the_mean_size": 21.1, "mean_absolute_difference_in_changes_between_members_as_percent_of_their_mean_size": 1.3}}}, {"quantity": "the path's highest free energy above the separate reactants at 25 °C, in kJ/mol", "methods_and_checks": ["Each cluster is a free molecule, whose name gives the bond that breaks after a dash, or as atoms 1 and 2 of its SMILES, and one step's rate isn't a film's etch rate. The functionals' values are def2-TZVPD single points by PySCF 2.15.1, in SMD water unless another continuum is named, on B3LYP-D4's structures, which a learned potential proposed, and with B3LYP-D4's vibrations. Any CCSD(T) is Psi4 1.11's DLPNO, with MP2's correction to the basis limit and ωB97M-V's solvation. The separate reactants are the cluster alone, and the etchant with its waters, each at 1 mol/L but for water, which is pure. Every method's barrier is along the path whose top is the lowest found by ωB97M-V, though it may start from a minimum beside that path, and every method's highest free energy is on that same path, which needn't be the lowest by the other methods. These calculations missed their check against measurements. ωB97M-V's barriers are 13 kJ/mol (17%) off on average for molecules in water, and order 49 of 53 clearly different pairs rightly, but its differences are about as far off as the measured ones are large. Against films' etch rates it's 27 kJ/mol (30%) off for Si, Ge and their compounds, and 44 (54%) too low for metals' oxides. It orders only 24 of 35 clear pairs of films rightly, and wrongly makes nitride faster than silica in dilute HF, and Ge slower than Si in H₂O₂."], "members": [{"member": "no further water molecules", "ωB97M-V": 148.7, "PBE0-D3(BJ)": 153.2, "r²SCAN-D4": 144.2, "LC-ωPBE-D3(BJ)": 164.6, "CCSD(T)": 164.4, "ωB97M-V in C-PCM": 147.1}, {"member": "1 further water molecule", "ωB97M-V": 35.0, "PBE0-D3(BJ)": 42.3, "r²SCAN-D4": 36.1, "LC-ωPBE-D3(BJ)": 41.6, "CCSD(T)": 50.3, "ωB97M-V in C-PCM": 45.9}, {"member": "2 further water molecules", "ωB97M-V": 43.7, "PBE0-D3(BJ)": 54.9, "r²SCAN-D4": 45.9, "LC-ωPBE-D3(BJ)": 54.4, "ωB97M-V in C-PCM": 58.8}, {"member": "3 further water molecules", "ωB97M-V": 29.7, "PBE0-D3(BJ)": 34.2, "r²SCAN-D4": 32.0, "LC-ωPBE-D3(BJ)": 32.1, "CCSD(T)": 43.8, "ωB97M-V in C-PCM": 39.0}, {"member": "4 further water molecules", "ωB97M-V": 29.7, "PBE0-D3(BJ)": 35.5, "r²SCAN-D4": 33.2, "LC-ωPBE-D3(BJ)": 32.6, "ωB97M-V in C-PCM": 36.8}, {"member": "6 further water molecules", "ωB97M-V": 33.8, "PBE0-D3(BJ)": 37.0, "r²SCAN-D4": 32.0, "LC-ωPBE-D3(BJ)": 34.8, "ωB97M-V in C-PCM": 46.6}], "agreement": {"margin": 4.0, "all methods": {"on_each_member's_sign": {"agree": 6, "disagree": 0}, "on_each_pair's_order": {"agree": 10, "disagree": 0, "too_close_to_tell": 5}}, "PBE0-D3(BJ) against ωB97M-V": {"on_each_member's_sign": {"agree": 6, "disagree": 0}, "on_each_pair's_order": {"agree": 11, "disagree": 0, "too_close_to_tell": 4}, "mean_difference": 6.08, "mean_absolute_difference_as_percent_of_the_mean_size": 11.4, "mean_absolute_difference_in_changes_between_members_as_percent_of_their_mean_size": 7.8}, "r²SCAN-D4 against ωB97M-V": {"on_each_member's_sign": {"agree": 6, "disagree": 0}, "on_each_pair's_order": {"agree": 10, "disagree": 0, "too_close_to_tell": 5}, "mean_difference": 0.467, "mean_absolute_difference_as_percent_of_the_mean_size": 4.8, "mean_absolute_difference_in_changes_between_members_as_percent_of_their_mean_size": 8.4}, "LC-ωPBE-D3(BJ) against ωB97M-V": {"on_each_member's_sign": {"agree": 6, "disagree": 0}, "on_each_pair's_order": {"agree": 11, "disagree": 0, "too_close_to_tell": 4}, "mean_difference": 6.58, "mean_absolute_difference_as_percent_of_the_mean_size": 12.3, "mean_absolute_difference_in_changes_between_members_as_percent_of_their_mean_size": 16.2}, "ωB97M-V in C-PCM against ωB97M-V": {"on_each_member's_sign": {"agree": 6, "disagree": 0}, "on_each_pair's_order": {"agree": 13, "disagree": 0, "too_close_to_tell": 2}, "mean_difference": 8.93, "mean_absolute_difference_as_percent_of_the_mean_size": 17.7, "mean_absolute_difference_in_changes_between_members_as_percent_of_their_mean_size": 16.0}, "CCSD(T) against ωB97M-V": {"on_each_member's_sign": {"agree": 3, "disagree": 0}, "on_each_pair's_order": {"agree": 3, "disagree": 0}, "mean_difference": 15.0, "mean_absolute_difference_as_percent_of_the_mean_size": 21.1, "mean_absolute_difference_in_changes_between_members_as_percent_of_their_mean_size": 1.3}}}]}